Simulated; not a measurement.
{"property": "binding of a point defect to a dislocation", "host": "Ag", "host_structure": "fcc", "dislocation": "1/2⟨110⟩ edge dislocation", "burgers_vector": "1/2⟨110⟩, 2.87 Å long", "line": "⟨112⟩", "glide_plane": "{111}", "defect": "Al in place of Ag", "series": ["Substitutes for Ag, and its vacancy, at the 1/2⟨110⟩ edge dislocation in Ag, by defect", "Al in place of Ag at the dislocations of Ag, by dislocation", "Substitutional Al at the 1/2⟨110⟩ edge dislocation in fcc elements, by host"], "definition": "The defect's energy in the perfect crystal less that at its best place found at the core, each over the same cell without it, so that a positive value means attraction. The defect is defined by the atoms added and removed, and may take any shape.", "cell": "A periodic cell of 744 atoms, 9.9 Å long along the line, has two straight dislocations of opposite sign. Each lies 25 Å from the nearest other, and the cell was strained to cancel its mean normal stresses across the line, which leaves shear stresses of up to 0.5 GPa. Like dislocations repeat every 45 Å on a glide plane, which makes a split or spread core narrower than a lone one. One dislocation takes the defect.", "method": "Plane-wave PAW DFT in our DFT code, at 0 K, with no vibrations or spin–orbit coupling. Every run has a cutoff of 330 eV (the middle of its fade, and below the program's default for many elements), with our DFT code's larger frozen core for Ag, and Gaussian smearing of 0.25 eV. PBEsol relaxed the structures, at its own lattice. The values in r²SCAN and RPBE are single points on those, scaled to each one's own volume. Each supercell's energy follows our DFT code's search for lower electronic states, magnetic ones included. The reference is a perfect supercell of 288 atoms with the same length along the line. Forces are under 0.02 eV/Å, with the atoms over 11 Å across the line from the defect held, on a 1×1×2 k-mesh that is shifted by a quarter step. Half-shifted meshes of 2×2×6 and 3×3×6 in the two cells, run from the same moments with no new search, change PBEsol's binding by +0.01 eV, which is added to each method's value. They also decide between places within 0.08 eV.", "search": "At the core the learned potential PET-MAD made 39 relaxations, from unlike sites and from random leaps. DFT relaxed 5 structures: the lowest of those and some sites picked for their strain or bonding. The perfect crystal was searched likewise, with 1 in DFT.", "known_errors": "This kind of calculation narrowly missed its check against measurements. r²SCAN gave 9 of 13 bindings within a factor of 1.5 (median error 18%), while H in Al, N in Fe, O in Ta and Ag in Al were 36 to 70% too weak. Differences between like cases had 13 of 16 signs right, but a median error of 53%, where 50% was allowed. That covers only the hosts Al, Fe, Ni, Cu, Ag, Ta and W. In a test with embedded-atom potentials, this cell bound a vacancy 16% more strongly in Al and 26% more strongly in Cu than a cell over twice as wide. In 5 DFT repeats, a line at least half as long again changed the binding by 0.015 eV (3%) on average. In 11 random cases, a search twice as wide and from another seed changed none by over 0.03 eV (3%). On nine bindings in Al, Cu, Mo and W, eight of them in smaller cells, r²SCAN in VASP differed by 0.012 eV (2%) on average, and by at most 0.035 eV (9%). On 27 in Al, Nb and Ta it differed by 0.029 eV (4%) on average, and most for Fe, whose moments differed too: by 0.12 eV (14%) in Ta, and by 0.23 eV in Nb, where our DFT code found no binding. In 58 tests of r²SCAN, PBEsol and RPBE on small cells, these settings gave forces within 0.5% of those at 600 eV with the default cores.", "binding_energy_eV": {"PBEsol": 0.11, "r²SCAN": 0.13, "RPBE": 0.14}, "agreement": "All find attraction. They span 0.03 eV, or 24% of their mean size.", "by_place": {"about": "PBEsol's binding at each unlike place that it relaxed, on the relaxations' mesh, plus the finer meshes' change of the best place's binding. So the other rows can be 0.1 eV off.", "columns": ["x from the core's middle (Å)", "y", "the clean site's volume (% over the crystal's)", "nearest atoms", "binding (eV)"], "rows": [[-5.4, -0.9, -2.0, "11 Ag at 2.67–2.91 Å", 0.11], [-4.1, -0.9, -1.9, "11 Ag at 2.67–2.92 Å", 0.11], [-5.5, -3.2, -2.1, "12 Ag at 2.74–2.89 Å", 0.01], [18.1, -0.4, 0.0, "12 Ag at 2.82–2.86 Å", -0.02, "between the dislocations"], [-6.1, 1.6, 5.7, "13 Ag at 2.73–3.39 Å", -0.06]]}, "structures_in_PBEsol": {"about": "Of the main states. Atoms are given in Å from the guest, with z along the line, and at the core y normal to {111}. The crystal's nearest neighbours are 2.87 Å apart. A Löwdin charge depends on its basis, and suits only a comparison of the two places.", "clean_core": {"atoms_unlike_the_crystal's_by_common_neighbour_analysis_in_4.96_ang_of_line": {"hcp": 12, "other": 9}}, "at_the_core": {"ang_from_the_core's_middle": 5.5, "side": "the extra half-plane's (compressed)", "clean_site's_Voronoi_volume_percent_over_the_crystal's": -2.0, "nearest_atoms": "11 Ag at 2.67–2.91 Å", "ang_off_its_site": 0.04, "host_atoms_that_moved_over_0.3_bonds": 0, "Lowdin_charge_e": -1.12, "moment_added_to_the_cell_muB": 0.0, "atoms": ["Al 0.00 0.00 0.00", "Ag 2.67 0.06 -0.14", "Ag -2.66 0.16 0.15", "Ag 1.33 0.04 2.36", "Ag -1.33 0.08 -2.36", "Ag -0.63 2.38 1.21", "Ag 0.89 2.36 -1.19", "Ag 1.30 -2.33 -0.83", "Ag -1.46 -2.27 -0.74", "Ag -0.08 -2.32 1.68", "Ag 1.36 0.01 -2.57", "Ag -1.37 0.05 2.57", "Ag -2.20 2.52 -1.31", "Ag 2.46 2.43 1.33", "Ag 2.70 -2.35 1.62", "Ag -0.08 -2.34 -3.28", "Ag -2.86 -2.23 1.78"]}, "in_the_perfect_crystal": {"nearest_atoms": "12 Ag at 2.84 Å", "ang_off_its_site": 0.0, "host_atoms_that_moved_over_0.3_bonds": 0, "Lowdin_charge_e": -1.12, "moment_added_to_the_cell_muB": 0.0, "atoms": ["Al 0.00 0.00 0.00", "Ag 1.42 2.32 0.82", "Ag -1.42 -2.32 -0.82", "Ag -2.84 0.00 0.00", "Ag 2.84 0.00 0.00", "Ag -1.42 2.32 0.82", "Ag 0.00 2.32 -1.64", "Ag -1.42 0.00 -2.46", "Ag 1.42 -2.32 -0.82", "Ag 1.42 0.00 2.46", "Ag 0.00 -2.32 1.64", "Ag 1.42 0.00 -2.46", "Ag -1.42 0.00 2.46", "Ag 0.00 2.34 3.32", "Ag 0.00 -2.35 -3.32", "Ag -2.87 2.35 -1.66", "Ag 2.87 -2.35 1.66", "Ag 2.88 2.35 -1.66", "Ag -2.88 -2.35 1.66"]}}, "run_times": ["PBEsol relaxation of the host alone in the dipole's cell, with a search for lower electronic states, in our DFT code (744 atoms): 207 s on one H200.", "a search of a defect's sites and shapes, with the learned potential PET-MAD, 2 runs (288 to 744 atoms): 153 to 183 s each on 16 vCPUs (AMD EPYC, Intel Xeon).", "PBEsol relaxation of the defect in the dipole's cell, with a search for lower electronic states, in our DFT code, 5 runs (744 atoms): 195 to 201 s each on one H100.", "PBEsol single point of the host alone in the dipole's cell, on a finer mesh, in our DFT code (744 atoms): 96 s on one H200.", "PBEsol single point of the defect in the dipole's cell, on a finer mesh, in our DFT code, 2 runs (744 atoms): 199 to 200 s each on one H100.", "r²SCAN single point of the defect in the dipole's cell, with a search for lower electronic states, in our DFT code (744 atoms): 303 s on one H100.", "r²SCAN single point of the host alone in the dipole's cell, with a search for lower electronic states, in our DFT code (744 atoms): 300 s on one H100.", "RPBE single point of the defect in the dipole's cell, with a search for lower electronic states, in our DFT code (744 atoms): 196 s on one H100.", "RPBE single point of the host alone in the dipole's cell, with a search for lower electronic states, in our DFT code (744 atoms): 197 s on one H200.", "PBEsol relaxation of the host alone in the perfect supercell, with a search for lower electronic states, in our DFT code (288 atoms): 394 s on 32 vCPUs (AMD EPYC).", "PBEsol relaxation of the defect in the perfect supercell, with a search for lower electronic states, in our DFT code (288 atoms): 30 s on one H100.", "PBEsol single point of the host alone in the perfect supercell, on a finer mesh, in our DFT code (288 atoms): 27 s on one H200.", "PBEsol single point of the defect in the perfect supercell, on a finer mesh, in our DFT code (288 atoms): 27 s on one H100.", "r²SCAN single point of the defect in the perfect supercell, with a search for lower electronic states, in our DFT code (288 atoms): 42 s on one H100.", "r²SCAN single point of the host alone in the perfect supercell, with a search for lower electronic states, in our DFT code (288 atoms): 821 s on 32 vCPUs (AMD EPYC).", "RPBE single point of the defect in the perfect supercell, with a search for lower electronic states, in our DFT code (288 atoms): 27 s on one H100.", "RPBE single point of the host alone in the perfect supercell, with a search for lower electronic states, in our DFT code (288 atoms): 510 s on 32 vCPUs (AMD EPYC)."]}